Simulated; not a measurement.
{"material": "Pnma Ni₂Si(001) on P4/nmm LaCuOSe(100)", "family": "metals on semiconductors and insulators", "design": {"substrate": "LaCuOSe", "film": "Ni2Si", "fit": 1}, "method": "One abrupt interface between two stoichiometric slabs in vacuum, at 0 K, with the film strained to the substrate. Indices are on the axes of each space group's standard setting. Each crystal was relaxed beforehand in r²SCAN+rVV10 in VASP. The learned potential PET-MAD ranked its faces and endings, and with D3 chose the arrangement, and but for magnetic metals and some other magnets set the film's thinning and inner displacements and each slab's far face, which DFT holds as they are. r²SCAN+rVV10 in our DFT code (PAW, 480 eV, dipole correction) relaxed up to 6 Å on each side of the interface, and the same atoms of each slab alone, for up to three pairs of endings. The values are those of the pair with the highest work of separation less the cost of its two cuts, which is the potential's less what the bare slabs gain in DFT. Band edges are those of the unstrained bulk crystals in HSE06, plus any spin–orbit shift from r²SCAN in VASP, lined up by the atoms' potentials in each slab's middle, and followed to the interface along any field there.", "check_against_measurements": {"summary": "The barriers were compared with published measurements on 249 pairs, whatever face was measured and with a pair's two barriers related by its measured gap, and were 0.45 eV off for electrons and 0.53 for holes (root mean square), with the largest misses on wide gaps. Their differences between two substrates under one metal beat predicting none, though for electrons only narrowly without the gaps of over 5 eV, but those between two metals on one substrate didn't: they were 0.44 eV off against 0.38, though 70% of those measured at 0.2 eV or more had the right sign. The works were compared with those of 62 pairs, mostly from liquid drops on ceramics or glass and then raised by 28% (the median by which the solid metals' calculated surface energies exceed their liquids' measured surface tensions), and were 0.76 J/m² too high on average, most of all on nitrides, SiC and diamond, and their differences were worse than predicting none (1.04 against 0.54 J/m²). The dipole is unchecked. Where two metals' barriers were calculated to differ by 0.65 eV or more, the measured difference was typically a third of that, so a ranking of metals is the calculation's, and may not hold in real contacts. The 25 electron barriers that were calculated at 0.6 eV or less, with 1.5 eV or more for holes, were 0.5 eV too low on average. About a fifth of the library was added after this comparison: most of its magnets, ordered alloys and semimetals, every crystal of over 24 atoms, and those with Pr, Nd or a noble gas. Eleven electron barriers with those metals, seven of them Cr's, were then 0.77 eV off, or 0.43 without Cr on BN, which was 2.2 eV too low. Three more were stopped unfinished.", "properties": {"electron barrier": {"bar": "missed, with an error in a change of substrate of 0.63 eV, against a bar of 0.40 and 1.31 for predicting no change", "least_change_taken_as_resolved": "0.65 eV"}, "hole barrier": {"bar": "missed, with an error in a change of substrate of 0.80 eV, against a bar of 0.40 and 1.71 for predicting no change", "least_change_taken_as_resolved": "0.8 eV"}}, "failed": {"a barrier's change between two metals on one substrate": "an error of 0.44 eV, against a bar of 0.40 and 0.38 for predicting no change", "work of separation": "an error in a change of 1.04 J/m², against a bar of 0.45 and 0.54 for predicting no change"}}, "known_limit": "Against measurements of liquid metals on crystals with a gap, this method's works of separation did worse than predicting no change. They are those of ideal, clean faces, and can be many times the measured ones, above all on diamond, SiC and nitrides.", "warnings": ["Nothing tests how far the two crystals would react in time, or whether this interface could be grown. Other faces, endings or oxygen contents can give very different values."], "caution": "Some of these results are doubtful; see the notes after them.", "substrate": {"formula": "LaCuOSe", "space_group": "P4/nmm", "lattice_lengths_A": [4.043, 4.043, 8.748], "face": "(100)", "cells_in_the_ending": 1, "outer_planes_before_relaxing": "LaCuOSe, LaCuOSe at 2.0 Å", "on_the_relaxed_bare_face": "each element's outermost atom lies at a depth of 0.0 Å for Se, 0.0 Å for O, 0.2 Å for La and 0.7 Å for Cu", "hse06_gap_eV": 2.62, "r2scan_rvv10_gap_without_spin_orbit_coupling_eV": 1.82, "spin_orbit_coupling_included": true, "bare_ionisation_energy_eV": 4.3, "bare_electron_affinity_eV": 1.68}, "film": {"formula": "Ni2Si", "space_group": "Pnma", "lattice_lengths_A": [4.913, 3.698, 6.996], "face": "(001)", "cells_in_the_ending": 1, "outer_planes_before_relaxing": "Ni, Si at 0.4 Å, Ni at 1.0 Å, Ni at 1.6 Å", "on_the_relaxed_bare_face": "each element's outermost atom lies at a depth of 0.0 Å for Ni and 0.2 Å for Si", "note": "The lattice lengths are the unstrained crystal's, and the bare levels the strained film's.", "bare_work_function_eV": 4.57}, "fit": "6 cells of Ni₂Si(001) on 3 of LaCuOSe(100), with [100] along [011], in 106.1 Å² and 252 atoms; the film is strained by +0.0% and −2.7% in the plane and +1.3% along its normal", "values": {"electron_barrier_eV": 1.85, "hole_barrier_eV": 0.78, "work_of_separation_J_per_m2": 1.61, "shortest_distance_across_A": 1.71, "interface_dipole_eV": 1.04}, "standard_errors": {}, "definitions": {"electron_barrier_eV": "The substrate's conduction edge less the Fermi level.", "hole_barrier_eV": "The Fermi level less the substrate's valence edge.", "work_of_separation_J_per_m2": "The energy to part the interface into two relaxed slabs, with the film still strained.", "shortest_distance_across_A": "The shortest distance between an atom of the substrate and one of the film.", "interface_dipole_eV": "How far joining raises the film's levels against the substrate's, from where a common vacuum level puts them."}, "search": ["the learned potential PET-MAD, with D3's dispersion, relaxed 48 placings of 3 pairs of endings, and has a work of separation of 1.78 J/m² for this one", "LaCuOSe ends, before relaxing and in one cell of its face, in LaCuOSe, LaCuOSe at 2.0 Å", "Ni₂Si ends, before relaxing and in one cell of its face, in Ni, Si at 0.4 Å, Ni at 1.0 Å, Ni at 1.6 Å"], "other_endings": ["in the same DFT with Ni₂Si ending in Ni, Si at 0.6 Å, Ni at 1.0 Å, Ni at 1.9 Å, which ranks 0.17 J/m² behind: electron barrier 1.87 eV, hole barrier 0.76 eV, dipole +1.19 eV and work of separation 1.50 J/m², with a bare work function of 4.74 eV for Ni₂Si and Ni–O nearest across (its joined cell's furthest atom, of Cu, moved 0.63 Å)", "in the same DFT with Ni₂Si ending in Si, Ni at 0.4 Å, Ni at 1.2 Å, Si at 1.6 Å, which ranks 0.21 J/m² behind: electron barrier 1.39 eV, hole barrier 1.23 eV, dipole +1.97 eV and work of separation 1.49 J/m², with a bare work function of 5.04 eV for Ni₂Si and Si–O nearest across (its joined cell's furthest atom, of Cu, moved 1.46 Å; less sure, for a rearranged joined cell and the start of a reaction or of mixing)"], "bonding": "shortest distance across 1.71 Å (Si–O, the film's atom first); contacts within 1.17 times their covalent radii and 0.7 Å of both atoms' shortest: Si–O 0.9 per nm² at 1.71 Å, Ni–O 1.9 per nm² at 1.99–2.00 Å, Si–Cu 5.7 per nm² at 2.33–2.69 Å, Ni–Se 1.9 per nm² at 2.38–2.60 Å, Ni–Cu 10.4 per nm² at 2.39–2.86 Å, Ni–La 3.8 per nm² at 2.90–3.60 Å, Si–La 2.8 per nm² at 3.12–3.57 Å", "structure": {"cell_A": [[4.043, 8.748, 0.0], [-8.085, 8.748, 0.0], [0.0, 0.0, 44.8]], "symbols": "La Cu O Se La Cu O Se La Cu O Se La Cu O Se La Cu O Se La Cu O Se La Cu O Se La Cu O Se La Cu O Se La Cu O Se La Cu O Se La Cu O Se La Cu O Se La Cu O Se La Cu O Se La Cu O Se La Cu O Se La Cu O Se La Cu O Se La Cu O Se La Cu O Se La Cu O Se La Cu O Se La Cu O Se La Cu O Se La Cu O Se La Cu O Se Ni Si Ni Ni Si Ni Ni Si Ni Ni Si Ni Ni Si Ni Ni Si Ni Ni Si Ni Ni Si Ni Ni Si Ni Ni Si Ni Ni Si Ni Ni Si Ni Ni Si Ni Ni Si Ni Ni Si Ni Ni Si Ni Ni Si Ni Ni Si Ni Ni Si Ni Ni Si Ni Ni Si Ni Ni Si Ni Ni Si Ni Ni Si Ni Ni Si Ni Ni Si Ni Ni Si Ni Ni Si Ni Ni Si Ni Ni Si Ni Ni Si Ni Ni Si Ni Ni Si Ni Ni Si Ni Ni Si Ni Ni Si Ni Ni Si Ni Ni Si Ni Ni Si Ni Ni Si Ni Ni Si Ni Ni Si Ni Ni Si Ni Ni Si Ni Ni Si Ni Ni Si Ni Ni Si Ni Ni Si Ni", "substrate_atoms": 108, "positions_from_the_learned_potential_A": [[-2.02, 11.69, 6.98], [-4.04, 8.45, 7.33], [-4.04, 12.71, 6.8], [-6.06, 7.38, 6.74], [-4.04, 14.26, 8.67], [-2.01, 8.58, 8.92], [-2.02, 13.07, 8.77], [-4.04, 10.2, 8.97], [-2.02, 11.91, 10.9], [-4.04, 8.65, 10.92], [-4.04, 13.14, 10.82], [-6.06, 7.19, 10.9], [-4.04, 14.36, 12.88], [-2.02, 8.75, 12.88], [-2.02, 13.12, 12.88], [-4.04, 10.22, 12.88], [-2.02, 11.89, 14.9], [-4.04, 8.75, 14.9], [-4.04, 13.12, 14.9], [-6.06, 7.28, 14.9], [-4.04, 14.36, 16.92], [-2.02, 8.75, 16.92], [-2.02, 13.12, 16.92], [-4.04, 10.22, 16.92], [-2.03, 11.92, 18.93], [-4.02, 8.65, 18.84], [-4.05, 13.18, 18.98], [-6.05, 7.2, 18.92], [-4.05, 14.3, 21.1], [-2.07, 8.79, 20.78], [-2.03, 13.08, 21.04], [-4.03, 10.25, 20.78], [-2.12, 11.57, 22.85], [-4.3, 7.0, 24.16], [-4.04, 12.92, 23.01], [-6.04, 7.82, 22.75], [-6.06, 11.69, 6.98], [-4.04, 17.2, 7.33], [0.0, 3.96, 6.8], [2.03, 7.38, 6.74], [0.0, 5.52, 8.67], [-6.06, 8.58, 8.92], [-6.06, 13.07, 8.77], [0.01, 1.45, 8.97], [-6.06, 11.91, 10.9], [-4.04, 17.4, 10.92], [0.0, 4.39, 10.82], [2.02, 7.19, 10.9], [0.0, 5.61, 12.88], [-6.06, 8.75, 12.88], [2.02, 4.37, 12.88], [-0.0, 1.47, 12.88], [-6.06, 11.89, 14.9], [0.0, 0.0, 14.9], [0.0, 4.37, 14.9], [2.02, 7.28, 14.9], [0.0, 5.61, 16.92], [-6.06, 8.75, 16.92], [2.02, 4.37, 16.92], [-0.0, 1.47, 16.92], [-6.07, 11.93, 18.93], [-4.04, 17.41, 18.85], [-0.01, 4.42, 18.98], [2.02, 7.2, 18.9], [-0.02, 5.53, 21.1], [-6.06, 8.93, 20.6], [1.98, 4.32, 21.04], [-0.03, 1.45, 20.85], [-6.01, 11.56, 22.82], [-4.0, 16.96, 24.06], [0.06, 4.09, 23.32], [2.03, 7.34, 22.78], [-2.02, 2.94, 6.98], [0.01, 8.45, 7.33], [0.0, 12.71, 6.8], [-2.02, 7.38, 6.74], [-4.04, 5.52, 8.67], [2.03, 8.58, 8.92], [-2.02, 4.32, 8.77], [0.01, 10.2, 8.97], [-2.02, 3.16, 10.9], [0.0, 8.65, 10.92], [-4.04, 4.39, 10.82], [-2.02, 7.19, 10.9], [-4.04, 5.61, 12.88], [2.02, 8.75, 12.88], [-2.02, 4.37, 12.88], [-0.0, 10.22, 12.88], [-2.02, 3.14, 14.9], [0.0, 8.75, 14.9], [-4.04, 4.37, 14.9], [-2.02, 7.28, 14.9], [-4.04, 5.61, 16.92], [2.02, 8.75, 16.92], [-2.02, 4.37, 16.92], [-0.0, 10.22, 16.92], [-2.01, 3.14, 18.93], [-0.01, 8.68, 18.88], [-4.03, 4.39, 18.99], [-2.02, 7.19, 18.92], [-4.02, 5.41, 21.14], [2.0, 8.76, 20.76], [-1.98, 4.23, 21.09], [-0.02, 10.15, 20.86], [-2.06, 2.7, 22.89], [-0.01, 8.18, 23.78], [-0.03, 12.55, 23.04], [-2.12, 7.31, 22.69], [-3.86, 17.09, 38.06], [-6.91, 10.45, 37.85], [2.0, 7.87, 37.1], [-1.02, 1.34, 36.75], [-3.86, 17.03, 35.87], [-6.87, 10.55, 35.53], [2.26, 8.38, 34.69], [-0.74, 1.93, 34.34], [-7.62, 8.88, 33.61], [-6.61, 11.06, 33.07], [2.3, 8.51, 32.41], [-0.77, 1.8, 32.01], [-3.84, 17.08, 31.17], [-6.92, 10.37, 30.78], [2.0, 7.82, 30.11], [-1.04, 1.25, 29.6], [-3.87, 16.95, 28.86], [-6.84, 10.52, 28.48], [2.27, 8.36, 27.66], [-0.74, 1.86, 27.38], [-7.57, 8.8, 26.56], [-6.69, 11.08, 26.03], [2.17, 8.5, 25.33], [-0.71, 1.67, 25.16], [-5.88, 12.71, 38.06], [-4.89, 14.82, 37.85], [-0.02, 3.5, 37.1], [1.0, 5.71, 36.75], [-5.88, 12.66, 35.87], [-4.85, 14.92, 35.53], [0.24, 4.01, 34.69], [1.28, 6.3, 34.34], [-5.6, 13.25, 33.61], [-4.59, 15.43, 33.07], [0.28, 4.14, 32.41], [1.25, 6.18, 32.01], [-5.86, 12.7, 31.17], [-4.89, 14.74, 30.78], [-0.02, 3.45, 30.1], [0.99, 5.63, 29.57], [-5.91, 12.61, 28.83], [-4.85, 14.87, 28.48], [0.24, 3.97, 27.62], [1.28, 6.25, 27.28], [-5.69, 13.2, 26.37], [-4.62, 15.42, 26.09], [0.17, 4.11, 25.03], [1.27, 6.24, 25.02], [-1.16, 5.42, 38.06], [-0.17, 7.53, 37.85], [-3.39, 4.96, 37.1], [-2.37, 7.17, 36.75], [-1.16, 5.37, 35.87], [-0.13, 7.63, 35.53], [-3.13, 5.46, 34.69], [-2.09, 7.76, 34.34], [-0.88, 5.96, 33.61], [0.13, 8.14, 33.07], [-3.09, 5.59, 32.41], [-2.11, 7.63, 32.01], [-1.15, 5.41, 31.17], [-0.18, 7.45, 30.78], [-3.4, 4.91, 30.13], [-2.38, 7.08, 29.56], [-1.16, 5.29, 28.84], [-0.13, 7.58, 28.52], [-3.11, 5.41, 27.7], [-2.07, 7.68, 27.28], [-0.85, 5.85, 26.41], [0.11, 8.11, 26.2], [-3.05, 5.48, 25.45], [-2.07, 7.56, 25.02], [0.86, 9.8, 38.06], [-2.19, 3.16, 37.85], [-1.37, 9.33, 37.1], [-0.35, 11.55, 36.75], [0.86, 9.74, 35.87], [-2.16, 3.26, 35.53], [-1.11, 9.84, 34.69], [-0.06, 12.13, 34.34], [1.14, 10.33, 33.61], [-1.89, 3.77, 33.07], [-1.06, 9.97, 32.41], [-0.09, 12.01, 32.01], [0.87, 9.79, 31.17], [-2.2, 3.08, 30.78], [-1.38, 9.29, 30.11], [-0.36, 11.47, 29.55], [0.84, 9.67, 28.84], [-2.17, 3.22, 28.5], [-1.1, 9.82, 27.66], [-0.07, 12.09, 27.22], [1.14, 10.29, 26.46], [-1.82, 3.68, 26.07], [-0.99, 9.91, 25.35], [-0.04, 12.04, 24.96], [-4.53, 6.88, 38.06], [-3.54, 8.99, 37.85], [-2.72, 15.16, 37.1], [-5.74, 8.63, 36.75], [-4.53, 6.83, 35.87], [-3.5, 9.09, 35.53], [-2.45, 15.67, 34.69], [-5.45, 9.22, 34.34], [-4.25, 7.42, 33.61], [-3.24, 9.6, 33.07], [-6.45, 7.05, 32.41], [-5.48, 9.09, 32.01], [-4.52, 6.87, 31.17], [-3.55, 8.91, 30.78], [-2.72, 15.11, 30.13], [-5.75, 8.55, 29.54], [-4.57, 6.72, 28.88], [-3.5, 9.06, 28.48], [-2.47, 15.6, 27.69], [-5.41, 9.26, 27.19], [-4.27, 7.36, 26.6], [-3.19, 9.5, 26.05], [-2.46, 15.67, 25.4], [-5.6, 9.06, 24.94], [-2.51, 11.26, 38.06], [-1.52, 13.36, 37.85], [-4.74, 10.79, 37.1], [-3.72, 13.0, 36.75], [-2.51, 11.2, 35.87], [-1.48, 13.46, 35.53], [-4.48, 11.3, 34.69], [-3.43, 13.59, 34.34], [-2.23, 11.79, 33.61], [-1.22, 13.97, 33.07], [-4.43, 11.43, 32.41], [-3.46, 13.47, 32.01], [-2.5, 11.25, 31.17], [-1.53, 13.29, 30.78], [-4.74, 10.74, 30.11], [-3.73, 12.94, 29.55], [-2.51, 11.13, 28.85], [-1.51, 13.39, 28.45], [-4.46, 11.32, 27.69], [-3.46, 13.55, 27.15], [-2.25, 11.72, 26.39], [-1.24, 13.94, 26.02], [-4.46, 11.23, 25.46], [-3.65, 13.35, 24.89]], "relaxed_positions_A": [[-2.02, 11.69, 6.98], [-4.04, 8.45, 7.33], [-4.04, 12.71, 6.8], [-6.06, 7.38, 6.74], [-4.04, 14.26, 8.67], [-2.01, 8.58, 8.92], [-2.02, 13.07, 8.77], [-4.04, 10.2, 8.97], [-2.02, 11.91, 10.9], [-4.04, 8.65, 10.92], [-4.04, 13.14, 10.82], [-6.06, 7.19, 10.9], [-4.04, 14.36, 12.88], [-2.02, 8.75, 12.88], [-2.02, 13.12, 12.88], [-4.04, 10.22, 12.88], [-2.02, 11.89, 14.9], [-4.04, 8.75, 14.9], [-4.04, 13.12, 14.9], [-6.06, 7.28, 14.9], [-4.04, 14.36, 16.92], [-2.02, 8.75, 16.92], [-2.02, 13.12, 16.92], [-4.04, 10.22, 16.92], [-2.03, 11.91, 18.94], [-4.03, 8.66, 18.85], [-4.05, 13.19, 19.0], [-6.06, 7.19, 18.91], [-4.04, 14.32, 21.11], [-2.08, 8.8, 20.73], [-2.03, 13.09, 21.06], [-4.04, 10.26, 20.79], [-2.12, 11.56, 22.87], [-4.28, 7.07, 24.17], [-4.04, 12.91, 23.04], [-6.03, 7.82, 22.75], [-6.06, 11.69, 6.98], [-4.04, 17.2, 7.33], [0.0, 3.96, 6.8], [2.03, 7.38, 6.74], [0.0, 5.52, 8.67], [-6.06, 8.58, 8.92], [-6.06, 13.07, 8.77], [0.01, 1.45, 8.97], [-6.06, 11.91, 10.9], [-4.04, 17.4, 10.92], [0.0, 4.39, 10.82], [2.02, 7.19, 10.9], [0.0, 5.61, 12.88], [-6.06, 8.75, 12.88], [2.02, 4.37, 12.88], [0.0, 1.47, 12.88], [-6.06, 11.89, 14.9], [0.0, 0.0, 14.9], [0.0, 4.37, 14.9], [2.02, 7.28, 14.9], [0.0, 5.61, 16.92], [-6.06, 8.75, 16.92], [2.02, 4.37, 16.92], [0.0, 1.47, 16.92], [-6.07, 11.93, 18.93], [-4.04, 17.42, 18.86], [-0.01, 4.43, 19.0], [2.02, 7.19, 18.87], [-0.03, 5.54, 21.09], [-6.05, 8.92, 20.58], [1.99, 4.34, 21.07], [-0.01, 1.49, 20.83], [-5.99, 11.57, 22.82], [-4.0, 16.88, 24.08], [0.06, 4.09, 23.35], [2.05, 7.54, 22.69], [-2.02, 2.94, 6.98], [0.01, 8.45, 7.33], [0.0, 12.71, 6.8], [-2.02, 7.38, 6.74], [-4.04, 5.52, 8.67], [2.03, 8.58, 8.92], [-2.02, 4.32, 8.77], [0.01, 10.2, 8.97], [-2.02, 3.16, 10.9], [0.0, 8.65, 10.92], [-4.04, 4.39, 10.82], [-2.02, 7.19, 10.9], [-4.04, 5.61, 12.88], [2.02, 8.75, 12.88], [-2.02, 4.37, 12.88], [0.0, 10.22, 12.88], [-2.02, 3.14, 14.9], [0.0, 8.75, 14.9], [-4.04, 4.37, 14.9], [-2.02, 7.28, 14.9], [-4.04, 5.61, 16.92], [2.02, 8.75, 16.92], [-2.02, 4.37, 16.92], [0.0, 10.22, 16.92], [-2.02, 3.14, 18.93], [-0.02, 8.66, 18.86], [-4.03, 4.4, 19.0], [-2.03, 7.18, 18.91], [-4.02, 5.42, 21.14], [2.02, 8.83, 20.64], [-1.98, 4.24, 21.11], [-0.04, 10.18, 20.81], [-2.09, 2.67, 22.87], [0.02, 7.95, 23.86], [-0.04, 12.53, 23.08], [-2.09, 7.37, 22.68], [-3.85, 17.09, 38.14], [-6.9, 10.44, 37.93], [2.01, 7.87, 37.18], [-1.01, 1.34, 36.83], [-3.85, 17.03, 35.95], [-6.86, 10.54, 35.6], [2.27, 8.38, 34.77], [-0.73, 1.92, 34.42], [-7.61, 8.88, 33.69], [-6.6, 11.05, 33.14], [2.31, 8.51, 32.48], [-0.76, 1.8, 32.09], [-3.83, 17.08, 31.25], [-6.91, 10.37, 30.85], [2.01, 7.83, 30.2], [-1.02, 1.26, 29.63], [-3.87, 16.93, 28.92], [-6.83, 10.52, 28.53], [2.27, 8.38, 27.72], [-0.72, 1.89, 27.41], [-7.58, 8.78, 26.61], [-6.71, 11.08, 26.06], [2.17, 8.43, 25.38], [-0.73, 1.63, 25.21], [-5.87, 12.71, 38.14], [-4.88, 14.82, 37.93], [-0.01, 3.5, 37.18], [1.01, 5.71, 36.83], [-5.87, 12.66, 35.95], [-4.84, 14.92, 35.6], [0.25, 4.0, 34.77], [1.29, 6.3, 34.42], [-5.59, 13.25, 33.69], [-4.58, 15.43, 33.14], [0.29, 4.14, 32.48], [1.26, 6.17, 32.09], [-5.86, 12.7, 31.25], [-4.89, 14.74, 30.85], [-0.01, 3.45, 30.19], [0.99, 5.63, 29.62], [-5.9, 12.59, 28.92], [-4.83, 14.87, 28.55], [0.24, 3.98, 27.69], [1.3, 6.26, 27.38], [-5.66, 13.15, 26.5], [-4.62, 15.4, 26.15], [0.13, 4.09, 25.06], [1.26, 6.16, 25.19], [-1.16, 5.42, 38.14], [-0.16, 7.53, 37.93], [-3.38, 4.96, 37.18], [-2.36, 7.17, 36.83], [-1.15, 5.37, 35.95], [-0.12, 7.63, 35.6], [-3.12, 5.46, 34.77], [-2.08, 7.76, 34.42], [-0.87, 5.96, 33.69], [0.14, 8.14, 33.14], [-3.08, 5.59, 32.48], [-2.11, 7.63, 32.09], [-1.14, 5.41, 31.25], [-0.17, 7.45, 30.85], [-3.38, 4.91, 30.22], [-2.38, 7.09, 29.6], [-1.17, 5.27, 28.92], [-0.13, 7.59, 28.58], [-3.11, 5.42, 27.76], [-2.06, 7.72, 27.31], [-0.89, 5.83, 26.49], [0.11, 8.08, 26.24], [-3.05, 5.48, 25.48], [-2.07, 7.53, 25.06], [0.87, 9.8, 38.14], [-2.18, 3.15, 37.93], [-1.36, 9.33, 37.18], [-0.34, 11.55, 36.83], [0.87, 9.74, 35.95], [-2.15, 3.25, 35.6], [-1.1, 9.84, 34.77], [-0.06, 12.13, 34.42], [1.15, 10.33, 33.69], [-1.88, 3.76, 33.14], [-1.05, 9.97, 32.48], [-0.08, 12.01, 32.09], [0.88, 9.79, 31.25], [-2.19, 3.08, 30.85], [-1.36, 9.29, 30.2], [-0.35, 11.48, 29.59], [0.84, 9.66, 28.92], [-2.16, 3.22, 28.54], [-1.1, 9.83, 27.73], [-0.06, 12.1, 27.26], [1.13, 10.26, 26.51], [-1.84, 3.66, 26.09], [-0.99, 9.89, 25.42], [-0.06, 11.99, 25.0], [-4.52, 6.88, 38.14], [-3.53, 8.99, 37.93], [-2.71, 15.16, 37.18], [-5.73, 8.63, 36.83], [-4.52, 6.83, 35.95], [-3.49, 9.09, 35.6], [-2.44, 15.67, 34.77], [-5.45, 9.21, 34.42], [-4.24, 7.42, 33.69], [-3.23, 9.6, 33.14], [-6.44, 7.05, 32.48], [-5.47, 9.09, 32.09], [-4.51, 6.87, 31.25], [-3.54, 8.91, 30.85], [-2.7, 15.12, 30.22], [-5.73, 8.56, 29.58], [-4.56, 6.7, 28.95], [-3.48, 9.06, 28.53], [-2.46, 15.6, 27.75], [-5.41, 9.25, 27.25], [-4.28, 7.34, 26.63], [-3.2, 9.49, 26.07], [-2.47, 15.63, 25.43], [-5.61, 9.04, 25.01], [-2.5, 11.25, 38.14], [-1.51, 13.36, 37.93], [-4.73, 10.79, 37.18], [-3.71, 13.0, 36.83], [-2.5, 11.2, 35.95], [-1.47, 13.46, 35.6], [-4.47, 11.29, 34.77], [-3.42, 13.59, 34.42], [-2.22, 11.79, 33.69], [-1.21, 13.97, 33.14], [-4.42, 11.43, 32.48], [-3.45, 13.46, 32.09], [-2.49, 11.25, 31.25], [-1.52, 13.29, 30.85], [-4.73, 10.74, 30.21], [-3.72, 12.93, 29.59], [-2.51, 11.12, 28.93], [-1.49, 13.4, 28.5], [-4.45, 11.3, 27.77], [-3.44, 13.57, 27.21], [-2.26, 11.7, 26.46], [-1.23, 13.91, 26.06], [-4.48, 11.23, 25.53], [-3.68, 13.31, 24.96]], "largest_force_eV_per_A": 0.026}, "notes_on_the_results": {"warnings": ["The joined cell has rearranged, moving an atom of Cu in LaCuOSe by 2.1 Å, and another search could end elsewhere.", "The crystals have begun to react or mix, and the values include that. These atoms have lost at least half of their shortest bonds to their own crystal, and are bonded to the other: 2 Cu of LaCuOSe (from Cu to Si) and 1 Cu of LaCuOSe (from Cu to Ni)."]}, "run_times": ["structure search with the learned potential PET-MAD and D3 (252 atoms): 609 s on 16 vCPUs (AMD EPYC).", "r²SCAN+rVV10 potentials and edges of a bulk crystal in our DFT code (8 atoms): 5 s on 16 vCPUs (AMD EPYC).", "HSE06 band edges of a bulk crystal in our DFT code (8 atoms): 14 s on 16 vCPUs (Intel Xeon).", "r²SCAN+rVV10 relaxation of a slab in our DFT code, 7 runs (108 to 252 atoms): 266 to 2,475 s each on 16 vCPUs (Intel Xeon).", "r²SCAN+rVV10 single point of a slab in our DFT code, 3 runs (252 atoms): 533 to 668 s each on 60 vCPUs (AMD EPYC, Intel Xeon).", "r²SCAN+rVV10 single point of a slab in our DFT code, 4 runs (108 to 144 atoms): 382 to 590 s each on 16 vCPUs (AMD EPYC, Intel Xeon)."]}